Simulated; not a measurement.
{"film": "amorphous InGaZnO₄ of low density (4.75 g/cm³)", "defect": "one added F", "series": "Added F atoms in amorphous InGaZnO₄ of low density (4.75 g/cm³), from site to site", "method": "Plane-wave PAW DFT in our DFT code, at the one k-point (¼, ¼, ¼) and at the film's own fixed lattice. r²SCAN found the structures, with the middle of a smooth cutoff at 330 eV in the searches and then at 540 eV. HSE06, DD-PBE0 and HISS are single points at those structures, at 510 eV. DD-PBE0 has 1/ε∞ = 0.337 of exact exchange, by the film's calculated ε∞, and HISS is a double range-separated hybrid. An even number of electrons was relaxed without spin, and then tested for a lower magnetic state in r²SCAN, but not in the hybrids. \"HSE06, relaxed\" is no single point, but has each structure converged again in HSE06. At each charge DFT relaxed starting structures about the site. Where a first round of those gave a form of the wanted sort, with an even number of electrons, a learned potential proposed more. The lowest form of that sort was taken, which needn't be the lowest in the cell. Where hops were searched, it then settled, step by step, into any lower minimum that it reaches with its charge kept, either over less than 0.2 eV or, if that minimum is no hop away, by a way no higher than its lowest hop. The film wasn't annealed about it. Only the ion F⁻ was searched, between the film's atoms or in the place of an O that it pushes out. The first starts lay within about 3.5 Å of the chosen O, and were followed wherever they relaxed to. A hop moves the defect by over 1.5 Å, or changes which anions are bonded to each other. It keeps its charge all the way, and in r²SCAN has a barrier back of at least 0.15 eV. Ways on which the charge leaves for a band weren't aimed at, and don't count. A move of under 2.5 Å counts only if the ion both loses a metal and gains one. Changing places with an O was hardly searched. A hop may only cross the void that it's in, and leaving that can take several times as much, so the lowest doesn't show how mobile it is. A hop's barrier is r²SCAN's highest saddle over the start, with no zero-point energy or correction for images. Where it has several, those within 0.1 eV of that one were tested too, and some lower ones, as where its prefactor is large. Its rate adds the waiting time over any of them that lengthens the wait by a quarter or more in some method. An untested one may still be the slowest. A rate is along that one way, and counts no time in any minimum but the start. A hop's end may fall further. A single hop may be undone, so these aren't the activation energies of diffusion. Climbing-image nudged elastic bands (NEBs) ran towards the likeliest neighbouring minima. A saddle was sought at each hump, and any that converged was relaxed down both sides, until saddles, or NEBs with no hump, joined the two ends, or a few rounds had run. The lowest hops found are given, with each sort of end in turn. Rates are from harmonic transition-state theory with quantum modes and no thermal expansion, times Skodje and Truhlar's tunnelling factor for a parabolic barrier. A prefactor is one saddle's rate divided by exp(−barrier/kT), so it includes the zero-point energy, which the barrier leaves out. Every method's rate has r²SCAN's prefactor, in which any other mode within 15 cm⁻¹ of zero counts as 15. The modes are the whole cell's, at the lower cutoff. Structures and charges are r²SCAN's. A way that was still unjoined after a few rounds of NEBs was dropped, unless those put it under every joined hop, in which case more were run. In, Ga and Zn count as bonded to O, F or N within 2.65, 2.35 and 2.5 Å, and to Cl within 0.35 more. Two anions are bonded within 2.1 Å, or 2.3 with Cl. A metal's count of O leaves out an added O₂. Its bond to O is broken or made if it passes that length by 0.15 Å on both sides.", "film's_making": "The film is modelled by 8 cubic, periodic and stoichiometric cells of 168 atoms, with no surface and no hydrogen of their own. A learned potential cooled each from a melt, at 10 K/ps from 1,900 to 700 K, in a swollen box that it then released, which left it less dense, with wider voids. r²SCAN relaxed the cells to zero pressure, though a cube keeps a shear stress of about 1 GPa, and aged them: it put a vacancy (neutral, and +2) or a proton at each O, or a hydride beside each metal atom, relaxed, undid that and relaxed again, and kept any form that was over 0.04 eV lower with no O–O or metal–metal bond. A wider search can still find lower ones. A sputtered or ALD film isn't made so, and its structure may differ.", "known_errors": "At 14 sites of seven such defects in two compositions, r²SCAN's search was repeated with about twice the starts and paths. Two, of F and Cl in an O's place, found lower starts and hadn't ended. Of the others' 14 lowest barriers, eight stayed within 0.05 eV, and six fell, by 3 to 23%, so a lower hop is often missed. Converged again in cells four times as large, in r²SCAN at the lower cutoff, 13 barriers moved by 0.06 eV (root mean square; 4% of their mean), and one of them by about 20%. Another, which moves 26 atoms, didn't converge there. At the same structures, 94 r²SCAN barriers, none of them O₂'s, differed in VASP by 0.05 eV (root mean square; 4% of their mean), and the oxide ion's by 9%. Against the RPA at the same structures, 131 barriers of F, Cl, N₂ and the oxide ion differed by 8% in r²SCAN, 4% in HSE06, 5% in DD-PBE0 and 14% in HISS (root mean squares, over their mean of 1.3 eV). These defects' prefactors weren't tested, and nor was the harmonic approximation.", "lab_check": "We know of no measured barrier or rate that is surely this defect's, so these values are unchecked.", "cell": {"atoms": "In24 Ga24 Zn24 O96", "side_Å": 13.91, "film's_density_g/cm³": 4.75}, "site": "cell 2, site 135, an O that was chosen at random, apart from its cell's others", "charges": [{"charge": "−1", "start": {"it_is": "a fluoride ion", "its_anions": [{"atom": "F", "its_metals_(and_how_many_O_each_has)": "Zn at 2.19 Å (4 O), In at 2.22 Å (5 O), Zn at 2.37 Å (4 O)", "Bader_charge_e": -0.82}]}, "search": "21 relaxations at neighbouring places, 27 NEBs and 41 saddles, some of which may be the same", "hops": [{"hop": "F moves to another place", "its_move_Å": 2.78, "its_metals": {"kept": "none", "lost": "InZn2", "gained": "InZn"}, "saddles_on_the_way": 1, "film's_change": {"furthest_move": "F by 2.78 Å", "move_over_0.5_Å": "1 F and 1 O", "bonds_made": "1 Zn–O"}, "saddle": {"its_unstable_mode_moves_most": "F", "its_anions": [{"atom": "F", "its_metals_(and_how_many_O_each_has)": "In at 2.15 Å (4 O), Zn at 2.38 Å (4 O)", "Bader_charge_e": -0.81}], "atoms_within_3.5_Å_of_the_moving_F_xyz": "F 0.00 0.00 0.00; In 1.55 -0.53 -1.40; Zn -1.44 -1.04 -1.59; O -0.02 -0.06 -2.67; O 2.58 -0.64 0.48; O -2.43 0.62 -1.14; Zn -0.97 1.52 -2.17; In 2.35 1.41 0.84; Zn -2.49 1.60 0.52; O 0.88 1.69 2.40; O 2.63 1.24 -1.43; O -2.24 1.05 2.37", "imaginary_wavenumber_cm⁻¹": 134}, "end": {"it_is": "a fluoride ion", "its_anions": [{"atom": "F", "its_metals_(and_how_many_O_each_has)": "Zn at 1.98 Å (4 O), In at 2.17 Å (4 O)", "Bader_charge_e": -0.8}]}, "end_over_the_start_eV": {"r²SCAN": 0.21, "HSE06": 0.26, "DD-PBE0": 0.33, "HISS": 0.39}, "barrier_eV": {"r²SCAN": 0.53, "HSE06": 0.59, "DD-PBE0": 0.67, "HISS": 0.75}, "barrier's_range_across_methods": {"eV": 0.22, "percent_of_their_mean": 34}, "zero-point_change_eV": -0.03, "rates": {"100 °C": {"prefactor_THz": 7.3, "log10_of_the_rate_per_second": {"r²SCAN": 5.7, "HSE06": 5.0, "DD-PBE0": 3.8, "HISS": 2.8}, "range_in_decades": 2.9}, "250 °C": {"prefactor_THz": 6.3, "log10_of_the_rate_per_second": {"r²SCAN": 7.7, "HSE06": 7.2, "DD-PBE0": 6.3, "HISS": 5.6}, "range_in_decades": 2.1}, "400 °C": {"prefactor_THz": 5.9, "log10_of_the_rate_per_second": {"r²SCAN": 8.8, "HSE06": 8.4, "DD-PBE0": 7.7, "HISS": 7.2}, "range_in_decades": 1.6}}}, {"hop": "F moves to another place", "its_move_Å": 3.7, "its_metals": {"kept": "Zn", "lost": "InZn", "gained": "Zn"}, "saddles_on_the_way": 1, "film's_change": {"furthest_move": "F by 3.70 Å", "move_over_0.5_Å": "1 F, 1 O and 1 Zn"}, "saddle": {"its_unstable_mode_moves_most": "F", "its_anions": [{"atom": "F", "its_metals_(and_how_many_O_each_has)": "Zn at 1.95 Å (3 O), Ga at 2.11 Å (4 O), In at 2.63 Å (5 O)", "Bader_charge_e": -0.82}], "atoms_within_3.5_Å_of_the_moving_F_xyz": "F 0.00 0.00 0.00; Zn -1.49 -1.25 -0.06; Ga 1.98 0.68 0.23; O 0.89 2.25 0.01; Zn 0.04 1.70 1.85; In -0.99 2.15 -1.16; O -0.30 -2.72 0.20; O 2.52 -1.04 0.67; O -2.38 -0.56 -1.58; O 1.88 1.03 2.13; O -2.40 1.88 0.42; In 1.66 -2.88 0.56; O 0.48 1.95 -2.71; O -1.32 0.82 3.08", "imaginary_wavenumber_cm⁻¹": 97}, "end": {"it_is": "a fluoride ion", "its_anions": [{"atom": "F", "its_metals_(and_how_many_O_each_has)": "Zn at 1.95 Å (3 O), Zn at 2.28 Å (4 O)", "Bader_charge_e": -0.81}]}, "end_over_the_start_eV": {"r²SCAN": -0.33, "HSE06": -0.35, "DD-PBE0": -0.23, "HISS": -0.17}, "barrier_eV": {"r²SCAN": 1.38, "HSE06": 1.4, "DD-PBE0": 1.48, "HISS": 1.58}, "barrier's_range_across_methods": {"eV": 0.2, "percent_of_their_mean": 14}, "zero-point_change_eV": -0.02, "rates": {"100 °C": {"prefactor_THz": 28.0, "log10_of_the_rate_per_second": {"r²SCAN": -5.2, "HSE06": -5.5, "DD-PBE0": -6.6, "HISS": -7.9}, "range_in_decades": 2.7}, "250 °C": {"prefactor_THz": 28.0, "log10_of_the_rate_per_second": {"r²SCAN": 0.2, "HSE06": 0.0, "DD-PBE0": -0.8, "HISS": -1.8}, "range_in_decades": 1.9}, "400 °C": {"prefactor_THz": 27.0, "log10_of_the_rate_per_second": {"r²SCAN": 3.1, "HSE06": 3.0, "DD-PBE0": 2.3, "HISS": 1.6}, "range_in_decades": 1.5}}}], "barriers_of_the_other_hops_that_were_found,_in_r²SCAN_at_the_lower_cutoff_eV": [1.56, 1.56, 1.86], "notes": ["r²SCAN's search also met a minimum 0.34 eV under the start, with the defect 3.7 Å away and 3 of the atoms moved by over 0.5 Å.", "At the start, relaxing in HSE06 led to another structure, with a move of 0.6 Å, so that has no value."]}], "note_on_the_runs": "A run of rough relaxations has up to four, with the time of all and the steps of the longest.", "run_times": ["rough r²SCAN relaxations of a search, in our DFT code, 6 runs (169 atoms): 162 to 1,797 s each on 4 vCPUs (AMD EPYC, Intel Xeon).", "rough r²SCAN bands, with their saddles and descents, in our DFT code, 27 runs (169 atoms): 217 to 13,021 s each on 4 vCPUs (AMD EPYC, Intel Xeon).", "r²SCAN saddle search and single point, in our DFT code, 2 runs (169 atoms): 500 to 729 s each on 8 vCPUs (Intel Xeon).", "single points in HSE06, DD-PBE0, HISS, with the search for lower states, in our DFT code, 4 runs (169 atoms): 45 to 50 s each on one H100.", "HSE06 saddle search and single point, in our DFT code, 2 runs (169 atoms): 38 s each on one H100.", "r²SCAN relaxation and single point, in our DFT code, 2 runs (169 atoms): 218 to 224 s each on 8 vCPUs (AMD EPYC).", "HSE06 relaxation and single point, in our DFT code, 2 runs (169 atoms): 26 to 34 s each on one H100.", "the whole cell's rough r²SCAN force constants, by finite differences, in our DFT code, 3 runs (169 atoms): 273 to 294 s each on one H100."]}